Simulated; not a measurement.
{"formula": "Ca3(SeO3)2I2", "space_group": "C2/c", "property": "orbital make-up of the electronic states", "method": {"name": "r²SCAN, with Löwdin's projections of the states", "program": "our DFT code", "known_error": "In our tests on 61 crystals, our DFT code and VASP agreed within 0.05 eV on a centre and 1 point on a share nine times in ten, but another choice of orbitals often changes a share by 10 to 60% of itself, and typically moves a centre by 0.1 eV, or by 0.3 for an early metal's d and 0.7 for a metal's p."}, "notes": ["Our DFT code projects the states on free atoms' orbitals, made orthogonal by Löwdin's method, and our own script averages over energy, so counts and shares are approximate.", "A shell's centre is the mean energy of the middle 80% of its filled states, over all its element's atoms, and its marks are the means around their 10% and 90% points. Its count includes its share of the bonds, so a formally empty shell has one too.", "What a shell has below the lowest energy that is counted, as in the 2s bands of N, O and F, is left out, so its count can be short.", "Energies are from the valence-band top, and states are counted down to −12 eV. A shell may have gaps between its marks, so its centre is a mean and needn't be a level. Weight in a distant band can pull a mark far out, and the centre too.", "The shares of the highest filled and the lowest empty state are means over any states that are degenerate with them. Those within 0.3 eV can differ, since a flatter band nearby can outweigh that state.", "The rest of the states lies in shells that aren't named, such as most elements' outer s, or in no orbital, as between the atoms. Most metals' empty p shells aren't projected on, so their neighbours' counts and shares take in part of that weight.", "The empty d shell of Ca is projected on for the shares, and not for the counts.", "The d shell of Ca is wide enough to take in part of the neighbours' states, so its weight in the filled states can be too high.", "These states are calculated without spin–orbit coupling, which would split I 5p and Se 4p.", "The remaining notes are on the crystal's structure and ground state.", "The gap in r²SCAN is typically 20 to 30% too narrow, by our tests.", "With spin–orbit coupling a gap in r²SCAN is usually too narrow, so it needn't be nearer the real one than the gap without."], "caution": "The crystal's structure or ground state is in some doubt; see the notes after the results.", "structure": {"cell": {"a": 12.612, "b": 5.514, "c": 14.44, "beta": 94.48}, "sites": [["Ca", "4e", 0, 0.0788, 0.25], ["Ca", "8f", 0.2133, 0.481, 0.837], ["Se", "8f", 0.0927, 0.4791, 0.6302], ["I", "8f", 0.1456, 0.0088, 0.9479], ["O", "8f", 0.0321, 0.4578, 0.3463], ["O", "8f", 0.13, 0.2336, 0.6999], ["O", "8f", 0.1548, 0.2941, 0.1991]], "relaxed_in": "r²SCAN", "starting_structure": "a guess, made by putting other elements into another crystal's structure, and relaxing or resizing it with learned potentials"}, "values": {"filled_shells": {"Se 4p": {"electrons_per_atom": 2.1, "centre_eV": -5.48, "lower_mark_eV": -6.7, "upper_mark_eV": -1.9}, "I 5p": {"electrons_per_atom": 5.7, "centre_eV": -1.12, "lower_mark_eV": -2.5, "upper_mark_eV": -0.2}, "O 2p": {"electrons_per_atom": 5.0, "centre_eV": -3.32, "lower_mark_eV": -6.4, "upper_mark_eV": -1.4}}, "shares_within_0.3_eV_of_the_valence_band_top_percent": {"I 5p": 80, "O 2p": 14, "Ca 3d": 3, "Se 4p": 1, "the rest": 3}, "shares_within_0.3_eV_of_the_conduction_band_bottom_percent": {"Se 4p": 46, "O 2p": 17, "Ca 3d": 16, "I 5p": 1, "the rest": 20}, "shares_of_the_highest_filled_state_percent": {"I 5p": 74, "O 2p": 19, "Ca 3d": 2, "Se 4p": 1, "the rest": 4}, "shares_of_the_lowest_empty_state_percent": {"Se 4p": 46, "O 2p": 17, "Ca 3d": 16, "I 5p": 1, "the rest": 20}}, "ground_state": {"method": "r²SCAN", "program": "our DFT code", "energy_above_hull_meV_per_atom": 0, "magnetic_order": "none"}, "notes_on_the_results": {"notes": ["The remaining notes are on the crystal's structure and ground state.", "The ground state's band edges weren't searched for again with spin–orbit coupling, so its gap with that may be too wide."]}, "run_times": {"this_property": ["Our DFT code, r²SCAN single point with density of states, 2 runs (26 atoms, 75 k-points, 484-point k-mesh for the density of states): 1.9 to 2.7 min each on 16 vCPUs (Intel Xeon).", "Of these, the runs added for the analysis of the shells (methods run: r²SCAN) used 30 vCPU-minutes.", "Of these, the runs added for the analysis of the band edges (methods run: r²SCAN) used 44 vCPU-minutes.", "A calculation may also rest on runs that weren't added for it."]}}